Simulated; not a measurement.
{"film": "amorphous InGaZnO₄", "defect": "an oxygen vacancy", "series": "Oxygen vacancies in amorphous InGaZnO₄, from site to site", "method": "Plane-wave PAW DFT in our DFT code, at the one k-point (¼, ¼, ¼) and at the film's own fixed lattice. r²SCAN found the structures, with the middle of a smooth cutoff at 330 eV in the searches and then at 540 eV. HSE06, DD-PBE0 and HISS are single points at those structures, at 510 eV. DD-PBE0 has 1/ε∞ = 0.276 of exact exchange, by the film's calculated ε∞, and HISS is a double range-separated hybrid. An even number of electrons was relaxed without spin, and then tested for a lower magnetic state in r²SCAN, but in the hybrids only at saddles with a narrow gap. \"HSE06, relaxed\" is no single point, but has each structure converged again in HSE06. At each charge DFT relaxed starting structures about the site, and for a full shell that stayed there a learned potential proposed more. The lowest form at the site was taken, which needn't be the lowest in the cell. Where hops were searched, it then settled, step by step, into any lower minimum that it reaches with its electrons kept, either over less than 0.2 eV or, if that minimum is no hop away, by a way no higher than its lowest hop. Values are for the settled form unless they say otherwise. A vacancy lies at that O site of the perfect film which is left over when all O are matched to those by the least movement, so it can move while trapped electrons stay on some of the same metals. An ionised one often settles at another site, and its main level then includes that move. Annealing, which wasn't done, would let an ionised one find lower sites and the glass close up further about it, and so raise its levels. A hop moves an O or H by over 1.5 Å to another site, or changes what an H is bonded to. It keeps any trapped electrons at every minimum and saddle on its way, and in r²SCAN has a barrier back of at least 0.15 eV. Its barrier is r²SCAN's highest saddle over the start, with no zero-point energy or correction for images. Where it has several, those within 0.1 eV of that one were tested too, and some lower ones, as where its prefactor is large. Its rate adds the waiting time over any of them that lengthens the wait by a quarter or more in some method. An untested one may still be the slowest. A rate is along that one way, and counts no time in any minimum but the start. A hop's end may fall further. A single hop may be undone, so these aren't the activation energies of diffusion. Climbing-image nudged elastic bands (NEBs) ran towards the likeliest neighbouring minima. A saddle was sought at each hump, and any that converged was relaxed down both sides, until saddles, or NEBs with no hump, joined the two ends, or a few rounds had run. The lowest hops found are given, with each sort of end in turn. Rates are from harmonic transition-state theory with quantum modes and no thermal expansion, times Skodje and Truhlar's tunnelling factor for a parabolic barrier. A prefactor is one saddle's rate divided by exp(−barrier/kT), so it includes the zero-point energy, which the barrier leaves out. Every method's rate has r²SCAN's prefactor, in which any other mode within 15 cm⁻¹ of zero counts as 15. The modes are the whole cell's, at the lower cutoff. Structures and charges are r²SCAN's. In, Ga and Zn count as bonded to O within 2.65, 2.35 and 2.5 Å, and to H within 2.45, 2.2 and 2.25. A bond to O is broken or made if it passes that by 0.15 Å on both sides. Coordinates are in Å from the O, the vacant site, the H or the middle of two H.", "film's_making": "The film is modelled by 8 cubic, periodic and stoichiometric cells of 168 atoms, with no surface and no hydrogen of their own. A learned potential cooled each from a melt, at 10 K/ps from 1,900 to 700 K, at no pressure. r²SCAN relaxed the cells to zero pressure, though a cube keeps a shear stress of about 1 GPa, and aged them: it put a vacancy (neutral, and +2) or a proton at each O, or a hydride beside each metal atom, relaxed, undid that and relaxed again, and kept any form that was over 0.04 eV lower with no O–O or metal–metal bond. A wider search can still find lower ones. A sputtered or ALD film isn't made so, and its structure may differ.", "known_errors": "At 34 sites r²SCAN's search was repeated with twice the effort and another seed. Of their 50 lowest barriers, 37 stayed within 0.05 eV. The rest moved by a median of 24%, and three several-fold, mostly as the defect began in another form. At the full cutoff and with opposite finite differences, 12 hops' r²SCAN prefactors moved by 0.08 of a decade (root mean square; 20%), but the harmonic approximation itself wasn't tested. Converged again in cells eight times as large, in r²SCAN at the lower cutoff, 61 barriers moved by 0.10 eV (root mean square; 12% of their mean), and most where the defect rearranges the film widely. Nine more had saddles whose filled level lay over r²SCAN's conduction edge or within 0.3 eV of it, and at least four of those ionised. Even with their electrons kept at the defect, the nine fell by 25% on average (17% in HSE06 at those structures), and two by over 75%. At the same structures, 31 r²SCAN barriers differed in VASP by 0.05 eV (root mean square; 6%). Against the RPA at the same structures, 36 barriers of defects with H were on average 12% lower in r²SCAN, and 7 to 8% in HSE06 and DD-PBE0, while HISS's scattered by 12%. For 24 of bare vacancies, the root mean square difference was 5% in HSE06 and DD-PBE0, 10% in r²SCAN and 14% in HISS. ", "lab_check": "We found no measured barrier or rate that is known to be this defect's, so these values are unchecked. Models of films' anneals and transistors' drift that were built on like calculations have missed their tests against measurements.", "cell": {"atoms": "In24 Ga24 Zn24 O96", "side_Å": 12.92, "film's_density_g/cm³": 5.84}, "site": "cell 3, site 99 (InZn2), an O that was chosen at random, apart from its cell's others", "charges": [{"charge": "+2", "start": {"vacant_O_site_in_the_perfect_film": {"its_metals_(and_how_many_O_each_has)": "Zn at 1.93 Å (4 O), Zn at 2.04 Å (5 O), In at 2.12 Å (5 O)", "Bader_charge_e": -1.29, "electron's_potential_energy_over_the_mean_at_O_eV": 0.63}}, "search": "20 relaxations at neighbouring places, 82 NEBs and 82 saddles, after pooling with another search in this cell", "hops": [{"hop": "the vacancy moves", "saddles_on_the_way": 4, "at_the_highest": "a rearrangement on the way", "film's_change": {"furthest_move": "O by 2.33 Å", "move_over_0.5_Å": "11 O, 1 Zn, 3 In and 4 Ga", "bonds_broken": "4 In–O, 1 Ga–O and 4 Zn–O", "bonds_made": "5 In–O, 3 Ga–O and 6 Zn–O"}, "saddle": {"its_unstable_mode_moves_most": "O", "moving_O's_metals": "Ga at 1.85 Å (4 O), Zn at 1.94 Å (4 O), Zn at 2.02 Å (4 O)", "atoms_within_3.5_Å_of_the_moving_O_xyz": "O 0.00 0.00 0.00; Ga -0.42 -1.52 -0.96; Zn -1.29 1.13 0.92; Zn 1.87 0.78 0.02; O 0.96 2.37 -0.78; O 0.41 -0.89 -2.51; In -0.24 1.29 -2.39; O -0.13 1.23 2.51; Ga 0.17 -0.60 2.84; O 0.00 -3.01 0.01; O -2.94 0.08 1.16; O -2.07 -1.73 -1.72; O 1.63 -1.69 2.49; O -1.33 -1.77 2.62", "imaginary_wavenumber_cm⁻¹": 108}, "end": {"metals_about_the_emptied_site": "In2Ga"}, "end_over_the_start_eV": {"r²SCAN": 0.43, "HSE06": 0.79, "DD-PBE0": 0.85, "HISS": 1.24}, "barrier_eV": {"r²SCAN": 0.75, "HSE06": 1.09, "DD-PBE0": 1.14, "HISS": 1.47, "HSE06, relaxed": 1.1}, "barrier's_range_across_methods": {"eV": 0.72, "percent_of_their_mean": 65}, "zero-point_change_eV": -0.07, "other_saddles_that_slow_it": [{"over_r²SCAN's_highest_eV": {"r²SCAN": -0.06, "HSE06": -0.31, "DD-PBE0": -0.37, "HISS": -0.64}, "imaginary_wavenumber_cm⁻¹": 36, "zero-point_change_eV": 0.01, "prefactor_THz": {"100 °C": 2.2, "250 °C": 2.4, "400 °C": 2.4}}], "rates": {"100 °C": {"prefactor_THz": 8.3, "log10_of_the_rate_per_second": {"r²SCAN": 2.6, "HSE06": -1.9, "DD-PBE0": -2.5, "HISS": -7.0, "HSE06, relaxed": -2.0}, "range_in_decades": 9.5}, "250 °C": {"prefactor_THz": 5.5, "log10_of_the_rate_per_second": {"r²SCAN": 5.3, "HSE06": 2.2, "DD-PBE0": 1.7, "HISS": -1.5, "HSE06, relaxed": 2.1}, "range_in_decades": 6.7}, "400 °C": {"prefactor_THz": 4.7, "log10_of_the_rate_per_second": {"r²SCAN": 6.8, "HSE06": 4.5, "DD-PBE0": 4.1, "HISS": 1.6, "HSE06, relaxed": 4.4}, "range_in_decades": 5.2}}, "notes": ["At the end, relaxing in HSE06 led to another structure, with a move of 0.8 Å, so that has no value.", "Its rates count the other saddle given too, while the barrier and the prefactor beside them are those of r²SCAN's highest alone. A height over it is from single points at both saddles, as the search left them, with spin tested only at a narrow gap. Relaxed HSE06 takes HSE06's."]}, {"hop": "the vacancy moves", "saddles_on_the_way": 5, "film's_change": {"furthest_move": "O by 2.06 Å", "move_over_0.5_Å": "17 O, 3 Zn, 3 In and 1 Ga", "bonds_broken": "5 In–O, 1 Ga–O and 7 Zn–O", "bonds_made": "5 In–O, 2 Ga–O and 8 Zn–O"}, "saddle": {"its_unstable_mode_moves_most": "O", "moving_O's_metals": "Ga at 1.80 Å (4 O), Zn at 1.91 Å (5 O)", "atoms_within_3.5_Å_of_the_moving_O_xyz": "O 0.00 0.00 0.00; Ga -1.01 -1.21 0.87; Zn 0.67 0.56 -1.71; O -0.88 -0.53 2.59; O 2.69 0.41 -0.94; O -1.57 -0.08 -2.44; Zn -2.75 0.78 -1.32; O -0.47 -3.00 0.84; In 1.10 -0.03 2.98; In 2.88 -1.35 0.19; In -0.10 3.10 0.89; O 2.72 0.14 1.76; O 1.50 2.89 -0.36; O -2.71 -1.85 0.46; O -0.06 2.13 -2.66; O 0.36 2.17 2.66", "imaginary_wavenumber_cm⁻¹": 118}, "end": {"metals_about_the_emptied_site": "In2GaZn"}, "end_over_the_start_eV": {"r²SCAN": 0.34, "HSE06": 0.45, "DD-PBE0": 0.46, "HISS": 0.59, "HSE06, relaxed": 0.46}, "barrier_eV": {"r²SCAN": 1.4, "HSE06": 1.53, "DD-PBE0": 1.53, "HISS": 1.61, "HSE06, relaxed": 1.52}, "barrier's_range_across_methods": {"eV": 0.21, "percent_of_their_mean": 14}, "zero-point_change_eV": 0.0, "rates": {"100 °C": {"prefactor_THz": 23.0, "log10_of_the_rate_per_second": {"r²SCAN": -5.5, "HSE06": -7.3, "DD-PBE0": -7.3, "HISS": -8.3, "HSE06, relaxed": -7.2}, "range_in_decades": 2.8}, "250 °C": {"prefactor_THz": 26.0, "log10_of_the_rate_per_second": {"r²SCAN": -0.1, "HSE06": -1.3, "DD-PBE0": -1.4, "HISS": -2.1, "HSE06, relaxed": -1.2}, "range_in_decades": 2.0}, "400 °C": {"prefactor_THz": 27.0, "log10_of_the_rate_per_second": {"r²SCAN": 2.9, "HSE06": 2.0, "DD-PBE0": 2.0, "HISS": 1.4, "HSE06, relaxed": 2.0}, "range_in_decades": 1.5}}}, {"hop": "the vacancy moves", "saddles_on_the_way": 6, "film's_change": {"furthest_move": "O by 3.84 Å", "move_over_0.5_Å": "10 O, 3 Zn, 3 In and 1 Ga", "bonds_broken": "4 In–O, 2 Ga–O and 7 Zn–O", "bonds_made": "5 In–O, 3 Ga–O and 6 Zn–O"}, "saddle": {"its_unstable_mode_moves_most": "O", "moving_O's_metals": "Zn at 1.81 Å (3 O), Ga at 1.91 Å (5 O), Zn at 2.02 Å (5 O)", "atoms_within_3.5_Å_of_the_moving_O_xyz": "O 0.00 0.00 0.00; Zn -1.61 0.75 -0.33; Ga 0.21 -1.46 1.20; Zn 1.75 0.16 -1.00; O 1.85 -1.67 0.13; O 0.76 1.85 -1.99; O -1.61 -2.14 1.06; O 0.39 -0.56 2.84; Ga -0.64 -2.24 -2.21; O -3.22 -0.19 -0.03; O 0.39 -1.06 -3.09; O -2.04 2.59 -0.66", "imaginary_wavenumber_cm⁻¹": 93}, "end": {"metals_about_the_emptied_site": "InGaZn2"}, "end_over_the_start_eV": {"r²SCAN": 1.12, "HSE06": 1.37, "DD-PBE0": 1.4, "HISS": 1.67, "HSE06, relaxed": 1.37}, "barrier_eV": {"r²SCAN": 1.45, "HSE06": 1.61, "DD-PBE0": 1.61, "HISS": 1.76, "HSE06, relaxed": 1.62}, "barrier's_range_across_methods": {"eV": 0.31, "percent_of_their_mean": 19}, "zero-point_change_eV": -0.02, "rates": {"100 °C": {"prefactor_THz": 2.9, "log10_of_the_rate_per_second": {"r²SCAN": -7.1, "HSE06": -9.2, "DD-PBE0": -9.3, "HISS": -11.3, "HSE06, relaxed": -9.4}, "range_in_decades": 4.2}, "250 °C": {"prefactor_THz": 2.7, "log10_of_the_rate_per_second": {"r²SCAN": -1.5, "HSE06": -3.0, "DD-PBE0": -3.1, "HISS": -4.5, "HSE06, relaxed": -3.1}, "range_in_decades": 3.0}, "400 °C": {"prefactor_THz": 2.6, "log10_of_the_rate_per_second": {"r²SCAN": 1.6, "HSE06": 0.4, "DD-PBE0": 0.3, "HISS": -0.7, "HSE06, relaxed": 0.3}, "range_in_decades": 2.3}}}], "notes": ["The search ended while the defect was still finding lower forms, so few of this one's hops were tried."]}, {"charge": "0", "start": {"vacant_O_site_in_the_perfect_film": {"its_metals_(and_how_many_O_each_has)": "Zn at 1.93 Å (4 O), Zn at 2.04 Å (5 O), In at 2.12 Å (5 O)", "Bader_charge_e": -1.29, "electron's_potential_energy_over_the_mean_at_O_eV": 0.63}, "trapped_electrons": {"of_the_highest_filled_level": "In with 4 O has 23% (and gains 0.69 e), Zn with 3 O has 14% (and gains 0.30 e)", "closest_of_those_metals": "In–Zn at 3.17 Å, against 3.59 in the perfect film"}}, "search": "14 relaxations at neighbouring places, 14 NEBs and 18 saddles", "ionising": "It can give electrons to the conduction band. In r²SCAN the lowest such way found has its top 0.10 eV over the start. That is only an upper bound, and has no rate, since the band lies well over its true edge at this k-point. That way is lower than any hop that was found at this charge, so in r²SCAN it would probably ionise first.", "hops": [{"hop": "the vacancy moves", "saddles_on_the_way": 1, "film's_change": {"furthest_move": "O by 2.15 Å", "move_over_0.5_Å": "1 O", "bonds_broken": "1 In–O", "bonds_made": "1 In–O and 1 Zn–O"}, "saddle": {"its_unstable_mode_moves_most": "O", "moving_O's_metals": "Ga at 1.84 Å (4 O), Zn at 1.93 Å (4 O), In at 2.58 Å (5 O)", "atoms_within_3.5_Å_of_the_moving_O_xyz": "O 0.00 0.00 0.00; Ga -0.03 -1.67 -0.78; Zn -0.48 0.83 1.68; In 1.92 -0.48 1.66; O 1.22 2.01 1.49; In 0.72 2.77 -0.34; O 1.41 -1.64 -2.01; O -1.80 -2.21 -1.18; Zn -1.91 0.44 -2.48; O -2.33 1.49 2.05; O 0.18 -3.44 -0.19", "imaginary_wavenumber_cm⁻¹": 194}, "end": {"trapped_electrons": {"of_the_highest_filled_level": "In with 3 O has 22% (and gains 0.76 e), Ga with 4 O has 11% (and gains 0.33 e), Zn with 4 O has 5% (and gains 0.10 e)", "closest_of_those_metals": "In–Zn at 2.76 Å, against 2.89 in the perfect film"}, "metals_about_the_emptied_site": "InGaZn"}, "end_over_the_start_eV": {"r²SCAN": -0.25, "HSE06": -0.21, "DD-PBE0": -0.21, "HISS": -0.19, "HSE06, relaxed": -0.21}, "barrier_eV": {"r²SCAN": 0.58, "HSE06": 0.83, "DD-PBE0": 0.96, "HISS": 1.2, "HSE06, relaxed": 0.82}, "barrier's_range_across_methods": {"eV": 0.61, "percent_of_their_mean": 70}, "zero-point_change_eV": -0.05, "rates": {"100 °C": {"prefactor_THz": 120.0, "log10_of_the_rate_per_second": {"DD-PBE0": 1.2}}, "250 °C": {"prefactor_THz": 100.0, "log10_of_the_rate_per_second": {"DD-PBE0": 4.8}}, "400 °C": {"prefactor_THz": 97.0, "log10_of_the_rate_per_second": {"DD-PBE0": 6.8}}}, "notes": ["At the saddle, in r²SCAN, HSE06, HISS and relaxed HSE06, the highest filled level lies over the conduction edge or within 0.3 eV of it, so in a larger cell the band may take its electrons."]}]}], "note_on_the_runs": "A run of rough relaxations has up to four, with the time of all and the steps of the longest.", "run_times": ["rough r²SCAN relaxations of a search, in our DFT code, 8 runs (167 atoms): 90 to 314 s each on 8 vCPUs (AMD EPYC).", "rough r²SCAN bands, with their saddles and descents, in our DFT code, 96 runs (167 atoms): 61 to 2,693 s each on 8 vCPUs (AMD EPYC, Intel Xeon).", "rough r²SCAN relaxations of a search, in our DFT code, 3 runs (167 atoms): 533 to 669 s each on 4 vCPUs (AMD EPYC).", "a rough r²SCAN saddle and its descents, in our DFT code (167 atoms): 395 s on 4 vCPUs (Intel Xeon).", "r²SCAN saddle search and single point, in our DFT code, 5 runs (167 atoms): 232 to 469 s each on 8 vCPUs (AMD EPYC, AMD EPYC 9755).", "single points in HSE06, DD-PBE0, HISS, with the search for lower states, in our DFT code, 5 runs (167 atoms): 38 to 71 s each on one H100.", "HSE06 saddle search and single point, in our DFT code, 3 runs (167 atoms): 31 to 37 s each on one H100.", "r²SCAN relaxation and single point, in our DFT code, 4 runs (167 atoms): 194 to 323 s each on 8 vCPUs (AMD EPYC, AMD EPYC 9755, Intel Xeon).", "HSE06 relaxation and single point, in our DFT code, 2 runs (167 atoms): 25 to 32 s each on one H100.", "the whole cell's rough r²SCAN force constants, by finite differences, in our DFT code, 6 runs (167 atoms): 166 to 289 s each on one H100.", "single points in HSE06, DD-PBE0, HISS, with the search for lower states, in our DFT code, 3 runs (167 atoms): 43 to 142 s each on one H200.", "HSE06 relaxation and single point, in our DFT code, 2 runs (167 atoms): 20 to 27 s each on one H200.", "HSE06 saddle search and single point, in our DFT code (167 atoms): 35 s on one H200.", "the whole cell's rough r²SCAN force constants, by finite differences, in our DFT code, 2 runs (167 atoms): 198 to 215 s each on one H200.", "single points in r²SCAN, HSE06, DD-PBE0, HISS, with the search for lower states, in our DFT code, 5 runs (167 atoms): 40 to 55 s each on one H100."]}